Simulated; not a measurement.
{"material": "amorphous Si₄₂Y₃₅Al₂₃ oxide", "family": "silicate, aluminate and oxynitride glasses", "design": {"Al": 23, "Mg": 0, "Sr": 0, "La": 0, "Y": 35, "Sc": 0, "Ta": 0, "Ti": 0, "nitrogen": 0}, "nominal_atomic_percent": {"Si": 15.5, "Y": 12.91, "Al": 8.49, "O": 63.1}, "method": "One small cell of this glass, which a learned potential quenched from the melt. r²SCAN in the DFT code relaxed the atoms without spin, in a cell whose volume the potential had set, and HSE06 was run on the result. A gap lies between a cell's highest filled and lowest empty levels at Γ, so tail and defect states count. The formation energy is from the elements' crystals and O₂ and N₂ molecules, with no correction. The quench is many orders of magnitude faster than any real melt's, and the glass has no hydrogen or pores, so a deposited film may be denser or lighter. This composition may crystallise or unmix when it is really melted.", "check_against_measurements": "None of these values has been checked against measurements.", "atoms_in_the_cell": {"Al": 7, "O": 50, "Si": 13, "Y": 9}, "shows_crystalline_order": false, "formation_energy_ev_per_atom": -3.261, "r2scan_gap_ev": 4.557, "hse06_gap_ev": 5.649, "relaxation": {"converged": true, "steps": 6, "energy_change_ev": -0.09, "largest_force_left_ev_per_angstrom": 0.031}, "structure_from_the_learned_potential": {"cubic_cell_side_angstrom": 10.165, "positions_angstrom": {"Al": [[5.734, 9.112, 8.32], [9.724, 2.54, 1.168], [7.425, 7.766, 0.362], [3.827, 6.518, 7.338], [4.544, 0.451, 1.033], [9.903, 7.956, 6.764], [4.509, 3.882, 8.783]], "O": [[7.953, 5.011, 8.532], [9.88, 3.614, 7.796], [9.366, 1.073, 8.682], [6.485, 8.369, 1.742], [0.637, 6.649, 4.456], [1.304, 8.437, 6.29], [8.459, 6.475, 0.69], [9.534, 4.21, 1.767], [1.666, 1.983, 6.131], [7.938, 1.928, 3.522], [5.467, 8.082, 4.114], [6.47, 3.868, 2.216], [9.642, 0.842, 5.215], [4.729, 0.196, 5.366], [8.492, 6.22, 3.308], [6.915, 0.295, 8.54], [6.489, 7.694, 9.06], [7.259, 4.804, 5.688], [4.343, 6.714, 2.019], [6.01, 1.288, 1.454], [9.841, 6.32, 7.366], [3.087, 1.402, 1.212], [8.911, 8.746, 7.902], [2.839, 6.396, 5.924], [8.741, 7.761, 5.456], [6.169, 8.628, 6.634], [4.105, 9.357, 2.145], [7.247, 9.955, 4.57], [5.468, 3.523, 7.358], [4.514, 9.912, 9.543], [5.761, 3.322, 9.894], [3.894, 8.188, 7.977], [0.315, 5.367, 9.72], [0.148, 3.287, 4.287], [1.72, 0.977, 3.889], [7.469, 2.001, 6.19], [0.876, 6.495, 1.7], [3.678, 5.473, 8.771], [8.391, 9.288, 0.204], [1.028, 2.723, 0.227], [4.788, 4.118, 4.814], [2.315, 0.118, 8.057], [2.497, 8.482, 4.095], [8.079, 2.465, 0.453], [3.158, 2.815, 9.131], [2.289, 8.524, 0.011], [3.115, 4.132, 1.295], [9.633, 8.689, 3.078], [5.348, 5.985, 6.696], [10.009, 0.948, 1.822]], "Si": [[9.376, 7.355, 3.98], [2.617, 2.783, 0.525], [1.897, 7.389, 5.108], [5.704, 4.493, 6.059], [9.785, 5.693, 1.093], [9.581, 5.082, 8.36], [5.063, 8.106, 2.528], [3.079, 9.234, 8.979], [6.576, 2.776, 1.025], [5.869, 9.27, 5.182], [0.716, 1.904, 4.794], [8.443, 9.947, 8.863], [8.052, 1.196, 4.976]], "Y": [[4.597, 4.696, 2.838], [7.396, 6.731, 7.12], [2.689, 0.034, 5.712], [8.383, 4.146, 3.82], [1.108, 2.005, 8.2], [1.483, 9.643, 2.334], [8.1, 10.163, 2.279], [7.629, 2.731, 8.182], [2.569, 6.312, 0.455]]}}, "structure_relaxed_by_dft": {"cubic_cell_side_angstrom": 10.165, "positions_angstrom": {"Al": [[5.747, 9.116, 8.323], [9.733, 2.543, 1.194], [7.421, 7.769, 0.37], [3.842, 6.519, 7.302], [4.545, 0.448, 1.025], [9.907, 7.974, 6.792], [4.519, 3.885, 8.776]], "O": [[7.96, 5.025, 8.547], [9.858, 3.607, 7.787], [9.362, 1.089, 8.695], [6.465, 8.356, 1.748], [0.596, 6.635, 4.467], [1.315, 8.423, 6.298], [8.485, 6.496, 0.681], [9.538, 4.234, 1.755], [1.646, 1.969, 6.111], [7.948, 1.947, 3.524], [5.447, 8.113, 4.126], [6.465, 3.869, 2.217], [9.636, 0.847, 5.19], [4.74, 0.21, 5.407], [8.409, 6.267, 3.36], [6.921, 0.301, 8.546], [6.475, 7.686, 9.072], [7.29, 4.763, 5.719], [4.329, 6.703, 2.074], [6.01, 1.286, 1.449], [9.834, 6.32, 7.361], [3.1, 1.416, 1.197], [8.911, 8.743, 7.943], [2.845, 6.386, 5.893], [8.733, 7.795, 5.484], [6.199, 8.636, 6.64], [4.092, 9.346, 2.126], [7.242, 9.969, 4.558], [5.478, 3.525, 7.356], [4.515, 9.904, 9.533], [5.762, 3.315, 9.896], [3.903, 8.201, 7.924], [0.341, 5.357, 9.703], [0.171, 3.269, 4.235], [1.722, 0.946, 3.882], [7.482, 1.985, 6.201], [0.884, 6.507, 1.687], [3.684, 5.481, 8.746], [8.368, 9.305, 0.225], [1.028, 2.713, 0.235], [4.814, 4.094, 4.816], [2.305, 0.121, 8.07], [2.479, 8.459, 4.087], [8.082, 2.457, 0.486], [3.146, 2.834, 9.116], [2.306, 8.483, 10.142], [3.109, 4.133, 1.282], [9.627, 8.695, 3.097], [5.362, 5.98, 6.669], [10.008, 0.936, 1.82]], "Si": [[9.341, 7.365, 4.009], [2.614, 2.789, 0.507], [1.869, 7.374, 5.109], [5.727, 4.484, 6.053], [9.803, 5.696, 1.055], [9.578, 5.083, 8.357], [5.052, 8.105, 2.542], [3.092, 9.221, 8.952], [6.58, 2.777, 1.026], [5.878, 9.292, 5.195], [0.709, 1.889, 4.769], [8.44, 9.959, 8.887], [8.054, 1.207, 4.971]], "Y": [[4.586, 4.654, 2.856], [7.402, 6.72, 7.118], [2.69, 0.026, 5.707], [8.416, 4.174, 3.821], [1.108, 2.018, 8.184], [1.457, 9.608, 2.35], [8.088, 0.018, 2.287], [7.643, 2.734, 8.175], [2.576, 6.313, 0.458]]}}, "run_times": ["a learned potential's quench at 7 K/ps in LAMMPS, 4 melts to a run, 4 runs (401 atoms): 2,338 to 3,444 s each on 4 vCPUs (AMD EPYC).", "a learned potential's quench of 6 small cells in LAMMPS (81 atoms): 243 s on 4 vCPUs (AMD EPYC).", "r²SCAN relaxation, 6 runs (79 to 81 atoms): 27 to 67 s each on 16 vCPUs (AMD EPYC, Intel Xeon).", "r²SCAN single point, 6 runs (79 to 81 atoms): 7 to 13 s each on 16 vCPUs (Intel Xeon).", "HSE06 single point, 6 runs (79 to 81 atoms): 12 to 32 s each on 16 vCPUs (AMD EPYC, Intel Xeon)."]}